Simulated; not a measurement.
{"material": "P4/mbm Ta₃B₂(100) on F-43m CdTe(110)", "family": "metals on semiconductors and insulators", "design": {"substrate": "CdTe", "film": "Ta3B2", "fit": 1}, "method": "One abrupt interface between two stoichiometric slabs in vacuum, at 0 K, with the film strained to the substrate. Indices are on the axes of each space group's standard setting. Each crystal was relaxed beforehand in r²SCAN+rVV10 in VASP. The learned potential PET-MAD ranked its faces and endings, and with D3 chose the arrangement, and but for magnetic metals and some other magnets set the film's thinning and inner displacements and each slab's far face, which DFT holds as they are. r²SCAN+rVV10 in our DFT code (PAW, 480 eV, dipole correction) relaxed up to 6 Å on each side of the interface, and the same atoms of each slab alone, for up to three pairs of endings. The values are those of the pair with the highest work of separation less the cost of its two cuts, which is the potential's less what the bare slabs gain in DFT. Band edges are those of the unstrained bulk crystals in HSE06, plus any spin–orbit shift from r²SCAN in VASP, lined up by the atoms' potentials in each slab's middle, and followed to the interface along any field there.", "check_against_measurements": {"summary": "The barriers were compared with published measurements on 249 pairs, whatever face was measured and with a pair's two barriers related by its measured gap, and were 0.45 eV off for electrons and 0.53 for holes (root mean square), with the largest misses on wide gaps. Their differences between two substrates under one metal beat predicting none, though for electrons only narrowly without the gaps of over 5 eV, but those between two metals on one substrate didn't: they were 0.44 eV off against 0.38, though 70% of those measured at 0.2 eV or more had the right sign. The works were compared with those of 62 pairs, mostly from liquid drops on ceramics or glass and then raised by 28% (the median by which the solid metals' calculated surface energies exceed their liquids' measured surface tensions), and were 0.76 J/m² too high on average, most of all on nitrides, SiC and diamond, and their differences were worse than predicting none (1.04 against 0.54 J/m²). The dipole is unchecked. Where two metals' barriers were calculated to differ by 0.65 eV or more, the measured difference was typically a third of that, so a ranking of metals is the calculation's, and may not hold in real contacts. The 25 electron barriers that were calculated at 0.6 eV or less, with 1.5 eV or more for holes, were 0.5 eV too low on average. About a fifth of the library was added after this comparison: most of its magnets, ordered alloys and semimetals, every crystal of over 24 atoms, and those with Pr, Nd or a noble gas. Eleven electron barriers with those metals, seven of them Cr's, were then 0.77 eV off, or 0.43 without Cr on BN, which was 2.2 eV too low. Three more were stopped unfinished.", "properties": {"electron barrier": {"bar": "missed, with an error in a change of substrate of 0.63 eV, against a bar of 0.40 and 1.31 for predicting no change", "least_change_taken_as_resolved": "0.65 eV"}, "hole barrier": {"bar": "missed, with an error in a change of substrate of 0.80 eV, against a bar of 0.40 and 1.71 for predicting no change", "least_change_taken_as_resolved": "0.8 eV"}}, "failed": {"a barrier's change between two metals on one substrate": "an error of 0.44 eV, against a bar of 0.40 and 0.38 for predicting no change", "work of separation": "an error in a change of 1.04 J/m², against a bar of 0.45 and 0.54 for predicting no change"}}, "known_limit": "Against measurements of liquid metals on crystals with a gap, this method's works of separation did worse than predicting no change. They are those of ideal, clean faces, and can be many times the measured ones, above all on diamond, SiC and nitrides. Our DFT code often warns that a k-mesh, which is shifted off Γ, lacks the crystal's symmetry. For 107 bulk crystals with that warning, the HSE06 gaps were within 0.1 eV of VASP's. Its effect on the slabs is untested.", "warnings": ["Nothing tests how far the two crystals would react in time, or whether this interface could be grown. Other faces, endings or oxygen contents can give very different values."], "caution": "Some of these results are doubtful; see the notes after them.", "substrate": {"formula": "CdTe", "space_group": "F-43m", "lattice_lengths_A": [6.527, 6.527, 6.527], "face": "(110)", "cells_in_the_ending": 1, "outer_planes_before_relaxing": "CdTe, CdTe at 2.3 Å", "on_the_relaxed_bare_face": "each element's outermost atom lies at a depth of 0.0 Å for Te and 0.8 Å for Cd", "hse06_gap_eV": 1.29, "r2scan_rvv10_gap_without_spin_orbit_coupling_eV": 1.17, "spin_orbit_coupling_included": true, "bare_ionisation_energy_eV": 5.45, "bare_electron_affinity_eV": 4.16}, "film": {"formula": "Ta3B2", "space_group": "P4/mbm", "lattice_lengths_A": [6.169, 6.169, 3.28], "face": "(100)", "cells_in_the_ending": 1, "outer_planes_before_relaxing": "Ta, B at 0.4 Å, Ta at 1.1 Å, B at 1.8 Å", "on_the_relaxed_bare_face": "each element's outermost atom lies at a depth of 0.0 Å for Ta and 0.5 Å for B", "note": "The lattice lengths are the unstrained crystal's, and the bare levels the strained film's.", "bare_work_function_eV": 4.24}, "fit": "6 cells of Ta₃B₂(100) on 4 of CdTe(110), with [001] along [001], in 120.5 Å² and 200 atoms; the film is strained by −0.2% and −0.5% in the plane and +0.3% along its normal", "values": {"electron_barrier_eV": 0.34, "hole_barrier_eV": 0.95, "work_of_separation_J_per_m2": 1.75, "shortest_distance_across_A": 2.57, "interface_dipole_eV": -0.25}, "standard_errors": {}, "definitions": {"electron_barrier_eV": "The substrate's conduction edge less the Fermi level.", "hole_barrier_eV": "The Fermi level less the substrate's valence edge.", "work_of_separation_J_per_m2": "The energy to part the interface into two relaxed slabs, with the film still strained.", "shortest_distance_across_A": "The shortest distance between an atom of the substrate and one of the film.", "interface_dipole_eV": "How far joining raises the film's levels against the substrate's, from where a common vacuum level puts them."}, "search": ["the learned potential PET-MAD, with D3's dispersion, relaxed 30 placings of 3 pairs of endings, and has a work of separation of 1.85 J/m² for this one", "CdTe ends, before relaxing and in one cell of its face, in CdTe, CdTe at 2.3 Å", "Ta₃B₂ ends, before relaxing and in one cell of its face, in Ta, B at 0.4 Å, Ta at 1.1 Å, B at 1.8 Å"], "other_endings": ["in the same DFT with Ta₃B₂ ending in Ta, B at 0.7 Å, Ta at 1.1 Å, Ta at 2.0 Å, which ranks 0.10 J/m² behind: electron barrier 0.66 eV, hole barrier 0.63 eV, dipole −1.21 eV and work of separation 1.93 J/m², with a bare work function of 3.60 eV for Ta₃B₂ and B–Te nearest across (its joined cell's furthest atom, of Cd, moved 2.44 Å; less sure, for a rearranged joined cell)", "in the same DFT with Ta₃B₂ ending in B, Ta at 0.4 Å, Ta at 1.3 Å, B at 1.7 Å, which ranks 0.54 J/m² behind: electron barrier 0.02 eV, hole barrier 1.27 eV, dipole +0.45 eV and work of separation 1.47 J/m², with a bare work function of 4.63 eV for Ta₃B₂ and B–Te nearest across (its joined cell's furthest atom, of Cd, moved 1.50 Å; less sure, for charge in r²SCAN's own bands, a rearranged joined cell and the start of a reaction or of mixing)"], "bonding": "shortest distance across 2.57 Å (B–Cd, the film's atom first); contacts within 1.17 times their covalent radii and 0.7 Å of both atoms' shortest: B–Cd 0.8 per nm² at 2.57 Å, Ta–Te 9.1 per nm² at 2.79–2.99 Å, Ta–Cd 9.1 per nm² at 2.85–3.24 Å", "structure": {"cell_A": [[0.0, 6.527, 0.0], [-18.461, 0.0, 0.0], [0.0, 0.0, 48.0]], "symbols": "Cd Te Cd Te Cd Te Cd Te Cd Te Cd Te Cd Te Cd Te Cd Te Cd Te Cd Te Cd Te Cd Te Cd Te Cd Te Cd Te Cd Te Cd Te Cd Te Cd Te Cd Te Cd Te Cd Te Cd Te Cd Te Cd Te Cd Te Cd Te Cd Te Cd Te Cd Te Cd Te Cd Te Cd Te Cd Te Cd Te Cd Te Cd Te Cd Te Cd Te Ta B Ta B Ta Ta B Ta B Ta Ta B Ta B Ta Ta B Ta B Ta Ta B Ta B Ta Ta B Ta B Ta Ta B Ta B Ta Ta B Ta B Ta Ta B Ta B Ta Ta B Ta B Ta Ta B Ta B Ta Ta B Ta B Ta Ta B Ta B Ta Ta B Ta B Ta Ta B Ta B Ta Ta B Ta B Ta Ta B Ta B Ta Ta B Ta B Ta Ta B Ta B Ta Ta B Ta B Ta Ta B Ta B Ta Ta B Ta B Ta Ta B Ta B Ta Ta B Ta B Ta", "substrate_atoms": 80, "positions_from_the_learned_potential_A": [[-11.54, 3.73, 7.96], [-13.85, 5.04, 7.15], [-13.85, 6.46, 9.57], [-11.54, 1.58, 9.7], [-11.54, 3.26, 11.97], [-13.85, 4.9, 11.97], [-13.85, 6.53, 14.27], [-11.54, 1.63, 14.27], [-11.54, 3.26, 16.58], [-13.85, 4.9, 16.58], [-13.85, 0.0, 18.89], [-11.54, 1.63, 18.89], [-11.54, 3.26, 21.2], [-13.85, 4.9, 21.2], [-13.85, 0.0, 23.5], [-11.54, 1.63, 23.5], [-11.47, 3.55, 25.48], [-13.81, 5.11, 26.08], [-14.49, 1.05, 27.3], [-11.52, 2.43, 28.19], [-6.93, 3.73, 7.96], [-9.23, 5.04, 7.15], [-9.23, 6.46, 9.57], [-6.93, 1.58, 9.7], [-6.92, 3.26, 11.97], [-9.23, 4.9, 11.97], [-9.23, 6.53, 14.27], [-6.92, 1.63, 14.27], [-6.92, 3.26, 16.58], [-9.23, 4.9, 16.58], [-9.23, 0.0, 18.89], [-6.92, 1.63, 18.89], [-6.92, 3.26, 21.2], [-9.23, 4.9, 21.2], [-9.23, 0.0, 23.5], [-6.92, 1.63, 23.5], [-7.0, 3.24, 25.85], [-9.18, 5.09, 25.99], [-10.73, 5.75, 28.34], [-6.5, 1.01, 27.69], [-2.31, 3.73, 7.96], [-4.62, 5.04, 7.15], [-4.62, 6.46, 9.57], [-2.31, 1.58, 9.7], [-2.31, 3.26, 11.97], [-4.62, 4.9, 11.97], [-4.62, 6.53, 14.27], [-2.31, 1.63, 14.27], [-2.31, 3.26, 16.58], [-4.62, 4.9, 16.58], [-4.62, 0.0, 18.89], [-2.31, 1.63, 18.89], [-2.31, 3.26, 21.2], [-4.62, 4.9, 21.2], [-4.62, 0.0, 23.5], [-2.31, 1.63, 23.5], [-2.03, 3.24, 25.83], [-4.55, 4.57, 25.64], [-4.46, 5.39, 28.32], [-2.37, 0.72, 27.36], [-16.16, 3.73, 7.96], [-0.0, 5.04, 7.15], [-0.0, 6.46, 9.57], [-16.16, 1.58, 9.7], [-16.15, 3.26, 11.97], [0.0, 4.9, 11.97], [-18.46, 6.53, 14.27], [-16.15, 1.63, 14.27], [-16.15, 3.26, 16.58], [-18.46, 4.9, 16.58], [0.0, 0.0, 18.89], [-16.15, 1.63, 18.89], [-16.15, 3.26, 21.2], [0.0, 4.9, 21.2], [0.0, 0.0, 23.5], [-16.15, 1.63, 23.5], [-15.8, 3.08, 25.9], [-18.12, 4.77, 25.58], [-17.61, 5.84, 28.09], [-17.73, 2.44, 28.25], [-10.85, 5.74, 40.85], [-6.2, 4.11, 40.37], [-8.67, 4.1, 40.06], [-11.02, 4.11, 39.17], [-6.7, 5.74, 38.77], [-9.76, 5.74, 37.94], [-8.01, 4.11, 37.5], [-11.75, 4.11, 36.81], [-9.35, 4.11, 36.17], [-7.59, 5.74, 35.73], [-10.67, 5.74, 34.83], [-6.28, 4.11, 34.41], [-8.68, 4.11, 33.75], [-11.1, 4.11, 33.06], [-6.68, 5.74, 32.65], [-9.77, 5.74, 31.79], [-7.94, 4.12, 31.41], [-11.73, 4.09, 30.5], [-9.26, 4.13, 30.23], [-7.72, 5.74, 29.65], [-4.7, 5.74, 40.85], [-0.05, 4.11, 40.37], [-2.52, 4.1, 40.06], [-4.86, 4.11, 39.17], [-0.54, 5.74, 38.77], [-3.61, 5.74, 37.94], [-1.86, 4.11, 37.5], [-5.6, 4.11, 36.81], [-3.2, 4.11, 36.17], [-1.44, 5.74, 35.73], [-4.52, 5.74, 34.83], [-0.12, 4.11, 34.39], [-2.52, 4.11, 33.76], [-4.96, 4.11, 33.08], [-0.53, 5.74, 32.63], [-3.65, 5.73, 31.83], [-1.82, 4.11, 31.36], [-5.62, 4.09, 30.59], [-3.19, 4.13, 30.19], [-1.67, 5.78, 29.69], [-17.01, 5.74, 40.85], [-12.36, 4.11, 40.37], [-14.83, 4.1, 40.06], [-17.17, 4.11, 39.17], [-12.85, 5.74, 38.77], [-15.91, 5.74, 37.94], [-14.17, 4.11, 37.5], [-17.9, 4.11, 36.81], [-15.51, 4.11, 36.17], [-13.75, 5.74, 35.73], [-16.82, 5.74, 34.83], [-12.43, 4.1, 34.4], [-14.83, 4.1, 33.75], [-17.25, 4.11, 33.06], [-12.83, 5.74, 32.63], [-15.93, 5.73, 31.78], [-14.08, 4.11, 31.39], [-17.9, 4.11, 30.49], [-15.41, 4.11, 30.22], [-13.91, 5.71, 29.65], [-10.85, 2.47, 40.85], [-6.2, 0.84, 40.37], [-8.67, 0.84, 40.06], [-11.02, 0.84, 39.17], [-6.7, 2.47, 38.77], [-9.76, 2.47, 37.94], [-8.01, 0.84, 37.5], [-11.75, 0.84, 36.81], [-9.35, 0.84, 36.17], [-7.59, 2.47, 35.73], [-10.67, 2.48, 34.83], [-6.28, 0.84, 34.41], [-8.68, 0.84, 33.75], [-11.1, 0.84, 33.06], [-6.69, 2.48, 32.64], [-9.78, 2.48, 31.78], [-7.91, 0.84, 31.38], [-11.74, 0.83, 30.51], [-9.24, 0.84, 30.24], [-7.76, 2.5, 29.7], [-4.7, 2.47, 40.85], [-0.05, 0.84, 40.37], [-2.52, 0.84, 40.06], [-4.86, 0.84, 39.17], [-0.54, 2.47, 38.77], [-3.61, 2.47, 37.94], [-1.86, 0.84, 37.5], [-5.6, 0.84, 36.81], [-3.2, 0.84, 36.17], [-1.44, 2.47, 35.73], [-4.52, 2.48, 34.83], [-0.12, 0.85, 34.39], [-2.52, 0.85, 33.76], [-4.95, 0.85, 33.08], [-0.53, 2.48, 32.62], [-3.65, 2.49, 31.81], [-1.77, 0.85, 31.4], [-5.58, 0.86, 30.52], [-3.17, 0.84, 30.37], [-1.73, 2.45, 29.63], [-17.01, 2.47, 40.85], [-12.36, 0.84, 40.37], [-14.83, 0.84, 40.06], [-17.17, 0.84, 39.17], [-12.85, 2.47, 38.77], [-15.91, 2.47, 37.94], [-14.17, 0.84, 37.5], [-17.9, 0.84, 36.81], [-15.51, 0.84, 36.17], [-13.75, 2.47, 35.73], [-16.82, 2.48, 34.83], [-12.43, 0.84, 34.4], [-14.83, 0.84, 33.75], [-17.25, 0.84, 33.06], [-12.83, 2.47, 32.62], [-15.93, 2.47, 31.78], [-14.07, 0.83, 31.37], [-17.9, 0.83, 30.53], [-15.41, 0.82, 30.24], [-13.95, 2.48, 29.67]], "relaxed_positions_A": [[-11.54, 3.73, 7.96], [-13.85, 5.04, 7.15], [-13.85, 6.46, 9.57], [-11.54, 1.58, 9.7], [-11.54, 3.26, 11.97], [-13.85, 4.9, 11.97], [-13.85, 6.53, 14.27], [-11.54, 1.63, 14.27], [-11.54, 3.26, 16.58], [-13.85, 4.9, 16.58], [-13.85, 0.0, 18.89], [-11.54, 1.63, 18.89], [-11.54, 3.26, 21.2], [-13.85, 4.9, 21.2], [-13.85, 0.0, 23.5], [-11.54, 1.63, 23.5], [-11.47, 3.56, 25.49], [-13.76, 5.19, 26.09], [-14.66, 1.09, 27.37], [-11.59, 2.43, 28.18], [-6.93, 3.73, 7.96], [-9.23, 5.04, 7.15], [-9.23, 6.46, 9.57], [-6.93, 1.58, 9.7], [-6.92, 3.26, 11.97], [-9.23, 4.9, 11.97], [-9.23, 6.53, 14.27], [-6.92, 1.63, 14.27], [-6.92, 3.26, 16.58], [-9.23, 4.9, 16.58], [-9.23, 0.0, 18.89], [-6.92, 1.63, 18.89], [-6.92, 3.26, 21.2], [-9.23, 4.9, 21.2], [-9.23, 0.0, 23.5], [-6.92, 1.63, 23.5], [-7.04, 3.23, 25.91], [-9.19, 5.1, 25.99], [-10.58, 5.72, 28.47], [-6.47, 1.02, 27.7], [-2.31, 3.73, 7.96], [-4.62, 5.04, 7.15], [-4.62, 6.46, 9.57], [-2.31, 1.58, 9.7], [-2.31, 3.26, 11.97], [-4.62, 4.9, 11.97], [-4.62, 6.53, 14.27], [-2.31, 1.63, 14.27], [-2.31, 3.26, 16.58], [-4.62, 4.9, 16.58], [-4.62, 0.0, 18.89], [-2.31, 1.63, 18.89], [-2.31, 3.26, 21.2], [-4.62, 4.9, 21.2], [-4.62, 0.0, 23.5], [-2.31, 1.63, 23.5], [-2.08, 3.24, 25.85], [-4.57, 4.57, 25.6], [-4.46, 5.32, 28.33], [-2.29, 0.66, 27.34], [-16.16, 3.73, 7.96], [-0.0, 5.04, 7.15], [-0.0, 6.46, 9.57], [-16.16, 1.58, 9.7], [-16.15, 3.26, 11.97], [0.0, 4.9, 11.97], [-18.46, 6.53, 14.27], [-16.15, 1.63, 14.27], [-16.15, 3.26, 16.58], [-18.46, 4.9, 16.58], [0.0, 0.0, 18.89], [-16.15, 1.63, 18.89], [-16.15, 3.26, 21.2], [0.0, 4.9, 21.2], [0.0, 0.0, 23.5], [-16.15, 1.63, 23.5], [-15.74, 3.12, 25.9], [-18.13, 4.71, 25.53], [-17.68, 5.8, 28.07], [-17.78, 2.45, 28.29], [-10.86, 5.73, 40.89], [-6.21, 4.09, 40.41], [-8.68, 4.09, 40.1], [-11.02, 4.09, 39.22], [-6.7, 5.73, 38.82], [-9.77, 5.73, 37.98], [-8.02, 4.1, 37.54], [-11.76, 4.09, 36.85], [-9.36, 4.09, 36.21], [-7.6, 5.73, 35.77], [-10.68, 5.73, 34.87], [-6.28, 4.1, 34.44], [-8.68, 4.1, 33.79], [-11.1, 4.1, 33.09], [-6.68, 5.73, 32.67], [-9.78, 5.72, 31.8], [-7.95, 4.1, 31.44], [-11.74, 4.07, 30.54], [-9.22, 4.11, 30.2], [-7.66, 5.74, 29.69], [-4.7, 5.73, 40.89], [-0.05, 4.09, 40.41], [-2.52, 4.09, 40.1], [-4.87, 4.09, 39.22], [-0.55, 5.73, 38.82], [-3.61, 5.73, 37.98], [-1.87, 4.1, 37.54], [-5.6, 4.09, 36.85], [-3.2, 4.09, 36.21], [-1.44, 5.73, 35.77], [-4.52, 5.73, 34.87], [-0.12, 4.1, 34.43], [-2.52, 4.1, 33.8], [-4.96, 4.09, 33.12], [-0.53, 5.73, 32.66], [-3.66, 5.72, 31.87], [-1.83, 4.1, 31.41], [-5.61, 4.06, 30.62], [-3.18, 4.11, 30.2], [-1.7, 5.78, 29.72], [-17.01, 5.73, 40.89], [-12.36, 4.09, 40.41], [-14.83, 4.09, 40.1], [-17.17, 4.09, 39.22], [-12.85, 5.73, 38.82], [-15.92, 5.73, 37.98], [-14.17, 4.1, 37.54], [-17.91, 4.09, 36.85], [-15.51, 4.09, 36.21], [-13.75, 5.73, 35.77], [-16.83, 5.73, 34.87], [-12.43, 4.09, 34.43], [-14.83, 4.1, 33.79], [-17.25, 4.1, 33.09], [-12.82, 5.72, 32.66], [-15.94, 5.72, 31.81], [-14.09, 4.1, 31.45], [-17.93, 4.11, 30.53], [-15.38, 4.1, 30.22], [-13.89, 5.68, 29.68], [-10.86, 2.46, 40.89], [-6.21, 0.83, 40.41], [-8.68, 0.83, 40.1], [-11.02, 0.83, 39.22], [-6.7, 2.46, 38.82], [-9.77, 2.46, 37.98], [-8.02, 0.83, 37.54], [-11.76, 0.83, 36.85], [-9.36, 0.83, 36.21], [-7.6, 2.46, 35.77], [-10.68, 2.46, 34.87], [-6.28, 0.83, 34.44], [-8.68, 0.83, 33.79], [-11.09, 0.83, 33.09], [-6.68, 2.46, 32.68], [-9.78, 2.47, 31.81], [-7.91, 0.82, 31.43], [-11.74, 0.83, 30.54], [-9.21, 0.84, 30.22], [-7.73, 2.48, 29.72], [-4.7, 2.46, 40.89], [-0.05, 0.83, 40.41], [-2.52, 0.83, 40.1], [-4.87, 0.83, 39.22], [-0.55, 2.46, 38.82], [-3.61, 2.46, 37.98], [-1.87, 0.83, 37.54], [-5.6, 0.83, 36.85], [-3.2, 0.83, 36.21], [-1.44, 2.46, 35.77], [-4.52, 2.46, 34.87], [-0.12, 0.83, 34.42], [-2.53, 0.83, 33.8], [-4.96, 0.83, 33.11], [-0.52, 2.47, 32.65], [-3.65, 2.48, 31.85], [-1.79, 0.84, 31.46], [-5.57, 0.87, 30.55], [-3.16, 0.83, 30.36], [-1.75, 2.42, 29.67], [-17.01, 2.46, 40.89], [-12.36, 0.83, 40.41], [-14.83, 0.83, 40.1], [-17.17, 0.83, 39.22], [-12.85, 2.46, 38.82], [-15.92, 2.46, 37.98], [-14.17, 0.83, 37.54], [-17.91, 0.83, 36.85], [-15.51, 0.83, 36.21], [-13.75, 2.46, 35.77], [-16.83, 2.46, 34.87], [-12.43, 0.83, 34.43], [-14.83, 0.83, 33.79], [-17.26, 0.83, 33.09], [-12.82, 2.46, 32.67], [-15.93, 2.46, 31.8], [-14.08, 0.81, 31.42], [-17.91, 0.82, 30.57], [-15.39, 0.81, 30.22], [-13.9, 2.47, 29.75]], "largest_force_eV_per_A": 0.035}, "notes_on_the_results": {"warnings": ["The joined cell has rearranged, moving an atom of Te in CdTe by 1.8 Å, and another search could end elsewhere."]}, "run_times": ["structure search with the learned potential PET-MAD and D3 (200 atoms): 439 s on 16 vCPUs (AMD EPYC).", "r²SCAN+rVV10 potentials and edges of a bulk crystal in our DFT code (2 atoms): 4 s on 16 vCPUs (AMD EPYC).", "HSE06 band edges of a bulk crystal in our DFT code (2 atoms): 9 s on 16 vCPUs (AMD EPYC).", "r²SCAN+rVV10 relaxation of a slab in our DFT code, 8 runs (80 to 200 atoms): 111 to 4,141 s each on 16 vCPUs (AMD EPYC, Intel Xeon).", "r²SCAN+rVV10 single point of a slab in our DFT code, 3 runs (200 atoms): 363 to 589 s each on 60 vCPUs (AMD EPYC, Intel Xeon).", "r²SCAN+rVV10 single point of a slab in our DFT code, 4 runs (80 to 120 atoms): 44 to 147 s each on 16 vCPUs (AMD EPYC, Intel Xeon)."]}